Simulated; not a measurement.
{"material": "Pmc2₁ AlGaN₂(100) [wurtzite (11-20)] on Fm-3m ZrO₂(110)", "family": "junctions of semiconductors and insulators", "design": {"substrate": "ZrO2 Fm-3m", "film": "AlGaN2", "fit": 1}, "method": "One abrupt interface between two stoichiometric slabs in vacuum, at 0 K, with the film strained to the substrate. Indices are on the axes of each space group's standard setting. Each crystal was relaxed beforehand in r²SCAN+rVV10 in VASP. The learned potential PET-MAD ranked its faces and endings, and with D3 chose the arrangement, and but for magnetic metals and some other magnets set the film's thinning and inner displacements and each slab's far face, which DFT holds as they are. r²SCAN+rVV10 in our DFT code (PAW, 480 eV, dipole correction) relaxed up to 6 Å on each side of the interface, and the same atoms of each slab alone, for up to three pairs of endings. The values are those of the pair with the highest work of separation less the cost of its two cuts, which is the potential's less what the bare slabs gain in DFT. Band edges are those of the unstrained bulk crystals in HSE06, plus any spin–orbit shift from r²SCAN in VASP, lined up by the atoms' potentials in each slab's middle, and followed to the interface along any field there.", "check_against_measurements": {"summary": "The valence offsets were compared with published measurements on 103 pairs, whatever face was measured, and the conduction offsets on 40, many of them derived from measured gaps. They were 0.91 and 0.93 eV off (root mean square). Half of the valence offsets were within 0.38 eV, but 19 missed by over 1 eV, and the worst by 3.9 eV. Sorted afterwards, those with a face that is said to be made neutral by a partly filled plane, or with a warning of a field, did no better than predicting no change, and those with a gap of over 6 eV were about 1.2 eV off. The work and the dipole are unchecked. About a fifth of the library was added after this comparison: most of its magnets, ordered alloys and semimetals, every crystal of over 24 atoms, and those with Pr, Nd or a noble gas.", "properties": {"valence offset": {"bar": "missed, with a mean error in a change of 0.92 eV, against a bar of 0.35 and 1.76 for predicting no change", "least_change_taken_as_resolved": "0.95 eV"}, "conduction offset": {"bar": "missed, with a mean error in a change of 0.70 eV, against a bar of 0.35 and 1.42 for predicting no change", "least_change_taken_as_resolved": "0.95 eV"}}}, "known_limit": "Our DFT code often warns that a k-mesh, which is shifted off Γ, lacks the crystal's symmetry. For 107 bulk crystals with that warning, the HSE06 gaps were within 0.1 eV of VASP's. Its effect on the slabs is untested.", "warnings": ["Under this face, AlGaN₂'s ordered cell has planes with unlike shares of Ga and Al, where a random alloy's are alike. So its bare levels and the values belong to this ordering and ending, and needn't be the alloy's.", "AlGaN₂ is a small ordered cell, which stands for a crystal whose mixed atoms are usually disordered. Its gap and band edges may differ from a random one's by a few tenths of an eV.", "Nothing tests how far the two crystals would react in time, or whether this interface could be grown. Other faces, endings or oxygen contents can give very different values."], "caution": "Some of these results are doubtful; see the notes after them.", "substrate": {"formula": "ZrO2", "space_group": "Fm-3m", "lattice_lengths_A": [5.081, 5.081, 5.081], "face": "(110)", "cells_in_the_ending": 1, "outer_planes_before_relaxing": "ZrO₂, ZrO₂ at 1.8 Å", "on_the_relaxed_bare_face": "each element's outermost atom lies at a depth of 0.0 Å for O and 0.3 Å for Zr", "hse06_gap_eV": 5.0, "r2scan_rvv10_gap_without_spin_orbit_coupling_eV": 3.89, "spin_orbit_coupling_included": true, "bare_ionisation_energy_eV": 6.53, "bare_electron_affinity_eV": 1.54}, "film": {"formula": "AlGaN2", "space_group": "Pmc2_1", "lattice_lengths_A": [3.141, 5.435, 5.088], "face": "(100)", "cells_in_the_ending": 1, "outer_planes_before_relaxing": "Al₂N₂, Ga₂N₂ at 1.6 Å", "on_the_relaxed_bare_face": "each element's outermost atom lies at a depth of 0.0 Å for N, 0.2 Å for Al and 1.5 Å for Ga", "note": "The lattice lengths are the unstrained crystal's, and the bare levels the strained film's.", "hse06_gap_eV": 4.39, "r2scan_rvv10_gap_without_spin_orbit_coupling_eV": 3.55, "spin_orbit_coupling_included": true, "bare_ionisation_energy_eV": 6.67, "bare_electron_affinity_eV": 2.28}, "fit": "2 cells of AlGaN₂(100) on 3 of ZrO₂(110), with [001] along [001], in 54.8 Å² and 195 atoms; the film is strained by −0.1% and −0.9% in the plane and +0.4% along its normal", "values": {"valence_offset_eV": 1.74, "conduction_offset_eV": 1.13, "work_of_separation_J_per_m2": 2.02, "shortest_distance_across_A": 1.76, "interface_dipole_eV": 1.87, "alignment": "staggered (type II), with the lower conduction edge in ZrO₂ and the higher valence edge in AlGaN₂"}, "standard_errors": {}, "definitions": {"valence_offset_eV": "The film's valence edge less the substrate's.", "conduction_offset_eV": "The film's conduction edge less the substrate's.", "work_of_separation_J_per_m2": "The energy to part the interface into two relaxed slabs, with the film still strained.", "shortest_distance_across_A": "The shortest distance between an atom of the substrate and one of the film.", "interface_dipole_eV": "How far joining raises the film's levels against the substrate's, from where a common vacuum level puts them."}, "search": ["the learned potential PET-MAD, with D3's dispersion, relaxed 32 placings of 2 pairs of endings, and has a work of separation of 2.13 J/m² for this one", "ZrO₂ ends, before relaxing and in one cell of its face, in ZrO₂, ZrO₂ at 1.8 Å", "AlGaN₂ ends, before relaxing and in one cell of its face, in Al₂N₂, Ga₂N₂ at 1.6 Å", "AlGaN₂'s indices are on its ordered cell's axes, and its (100) is the (11-20) face of its parent wurtzite"], "other_endings": ["in the same DFT with AlGaN₂ ending in Ga₂N₂, Al₂N₂ at 1.6 Å, which ranks 0.56 J/m² behind: valence offset +0.92 eV, conduction offset +0.32 eV, dipole +1.35 eV and work of separation 1.45 J/m², with a bare ionisation energy of 6.96 eV for AlGaN₂ and Ga–O nearest across (its joined cell's furthest atom, of O, moved 0.93 Å)"], "bonding": "shortest distance across 1.76 Å (Al–O, the film's atom first); contacts within 1.17 times their covalent radii and 0.7 Å of both atoms' shortest: Al–O 7.3 per nm² at 1.76–1.91 Å, N–Zr 7.3 per nm² at 2.23–2.85 Å", "structure": {"cell_A": [[0.0, 5.081, 0.0], [-10.778, 0.0, 0.0], [0.0, 0.0, 51.2]], "symbols": "Zr O O Zr O O Zr O O Zr O O Zr O O Zr O O Zr O O Zr O O Zr O O Zr O O Zr O O Zr O O Zr O O Zr O O Zr O O Zr O O Zr O O Zr O O Zr O O Zr O O Zr O O Zr O O Zr O O Zr O O Zr O O Zr O O Zr O O Zr O O Zr O O Zr O O Zr O O Zr O O Zr O O Ga Ga N N Al Al N N Ga Ga N N Al Al N N Ga Ga N N Al Al N N Ga Ga N N Al Al N N Ga Ga N N Al Al N N Ga Ga N N Al Al N N Ga Ga N N Al Al N N Ga Ga N N Al Al N N Ga Ga N N Al Al N N Ga Ga N N Al Al N N Ga Ga N N Al Al N N Ga Ga N N Al Al N N", "substrate_atoms": 99, "positions_from_the_learned_potential_A": [[-7.18, 5.08, 7.13], [-5.39, 1.23, 6.87], [-5.39, 3.86, 6.87], [-5.39, 2.54, 8.52], [-7.18, 3.8, 8.7], [-7.18, 1.27, 8.7], [-7.19, 0.0, 10.57], [-5.39, 1.27, 10.5], [-5.39, 3.82, 10.5], [-5.39, 2.54, 12.28], [-7.19, 3.81, 12.28], [-7.19, 1.27, 12.28], [-7.19, 0.0, 14.08], [-5.39, 1.27, 14.08], [-5.39, 3.81, 14.08], [-5.39, 2.54, 15.88], [-7.19, 3.81, 15.88], [-7.19, 1.27, 15.88], [-7.19, 0.0, 17.67], [-5.39, 1.27, 17.67], [-5.39, 3.81, 17.67], [-5.39, 2.54, 19.47], [-7.19, 3.81, 19.47], [-7.19, 1.27, 19.47], [-7.19, 5.07, 21.17], [-5.24, 1.12, 21.3], [-5.8, 3.54, 21.36], [-5.42, 2.35, 23.06], [-7.19, 3.43, 23.58], [-7.06, 0.94, 22.97], [-7.39, 4.92, 24.9], [-5.94, 1.27, 25.22], [-4.16, 3.83, 25.36], [-3.59, 5.08, 7.13], [-1.8, 1.23, 6.87], [-1.8, 3.86, 6.87], [-1.79, 2.54, 8.52], [-3.59, 3.8, 8.7], [-3.59, 1.27, 8.7], [-3.59, 0.0, 10.57], [-1.8, 1.27, 10.5], [-1.8, 3.82, 10.5], [-1.8, 2.54, 12.28], [-3.59, 3.81, 12.28], [-3.59, 1.27, 12.28], [-3.59, 0.0, 14.08], [-1.8, 1.27, 14.08], [-1.8, 3.81, 14.08], [-1.8, 2.54, 15.88], [-3.59, 3.81, 15.88], [-3.59, 1.27, 15.88], [-3.59, 0.0, 17.67], [-1.8, 1.27, 17.67], [-1.8, 3.81, 17.67], [-1.8, 2.54, 19.47], [-3.59, 3.81, 19.47], [-3.59, 1.27, 19.47], [-3.49, 5.08, 21.26], [-1.88, 1.26, 21.26], [-1.63, 3.79, 21.33], [-1.84, 2.75, 23.13], [-3.74, 3.56, 22.62], [-3.58, 1.26, 23.41], [-3.38, 0.53, 25.27], [-1.51, 1.47, 25.57], [-1.86, 4.33, 24.31], [-10.78, 5.08, 7.13], [-8.98, 1.23, 6.87], [-8.98, 3.86, 6.87], [-8.98, 2.54, 8.52], [-10.78, 3.8, 8.7], [-10.78, 1.27, 8.7], [-0.0, 0.0, 10.57], [-8.98, 1.27, 10.5], [-8.98, 3.82, 10.5], [-8.98, 2.54, 12.28], [0.0, 3.81, 12.28], [0.0, 1.27, 12.28], [0.0, 0.0, 14.08], [-8.98, 1.27, 14.08], [-8.98, 3.81, 14.08], [-8.98, 2.54, 15.88], [0.0, 3.81, 15.88], [0.0, 1.27, 15.88], [0.0, 0.0, 17.67], [-8.98, 1.27, 17.67], [-8.98, 3.81, 17.67], [-8.98, 2.54, 19.47], [0.0, 3.81, 19.47], [0.0, 1.27, 19.47], [-10.75, 0.02, 21.3], [-9.01, 1.32, 21.31], [-8.91, 3.85, 21.28], [-9.0, 2.4, 23.07], [-10.51, 3.81, 23.17], [-0.19, 1.3, 23.08], [-0.01, 0.01, 24.88], [-8.96, 1.11, 24.58], [-9.14, 3.91, 25.53], [-8.73, 0.87, 44.15], [-1.87, 3.41, 44.15], [-8.94, 4.14, 44.33], [-1.66, 1.61, 44.33], [-9.81, 3.54, 42.81], [-0.78, 1.0, 42.81], [-9.82, 1.65, 42.79], [-0.78, 4.19, 42.79], [-8.89, 0.99, 41.18], [-1.7, 3.53, 41.18], [-8.95, 4.11, 41.21], [-1.65, 1.58, 41.21], [-9.79, 3.53, 39.63], [-0.8, 1.0, 39.63], [-9.82, 1.65, 39.63], [-0.77, 4.19, 39.63], [-8.9, 0.99, 38.06], [-1.69, 3.54, 38.06], [-8.93, 4.11, 38.06], [-1.66, 1.59, 38.06], [-9.79, 3.53, 36.48], [-0.8, 1.0, 36.48], [-9.81, 1.64, 36.48], [-0.77, 4.19, 36.48], [-8.9, 0.99, 34.9], [-1.69, 3.54, 34.9], [-8.93, 4.11, 34.9], [-1.66, 1.59, 34.9], [-9.79, 3.53, 33.32], [-0.8, 1.0, 33.32], [-9.81, 1.64, 33.32], [-0.77, 4.19, 33.32], [-8.89, 0.99, 31.75], [-1.69, 3.54, 31.73], [-8.93, 4.12, 31.76], [-1.66, 1.59, 31.77], [-9.79, 3.53, 30.18], [-0.77, 1.01, 30.22], [-9.78, 1.64, 30.2], [-0.79, 4.2, 30.16], [-8.88, 0.98, 28.56], [-1.71, 3.59, 28.51], [-8.93, 4.11, 28.63], [-1.7, 1.64, 28.73], [-9.82, 3.44, 27.12], [-0.81, 1.09, 27.25], [-9.89, 1.64, 27.14], [-0.71, 4.31, 27.0], [-3.34, 0.87, 44.15], [-7.26, 3.41, 44.15], [-3.56, 4.14, 44.33], [-7.04, 1.61, 44.33], [-4.42, 3.54, 42.81], [-6.17, 1.0, 42.81], [-4.43, 1.65, 42.79], [-6.17, 4.19, 42.79], [-3.51, 0.99, 41.18], [-7.09, 3.53, 41.18], [-3.56, 4.11, 41.21], [-7.04, 1.58, 41.21], [-4.4, 3.53, 39.63], [-6.19, 1.0, 39.63], [-4.43, 1.65, 39.63], [-6.16, 4.19, 39.63], [-3.51, 0.99, 38.06], [-7.08, 3.54, 38.06], [-3.55, 4.11, 38.06], [-7.05, 1.59, 38.06], [-4.4, 3.53, 36.48], [-6.19, 1.0, 36.48], [-4.42, 1.64, 36.48], [-6.16, 4.19, 36.48], [-3.51, 0.99, 34.9], [-7.08, 3.54, 34.9], [-3.55, 4.11, 34.9], [-7.05, 1.59, 34.9], [-4.4, 3.53, 33.32], [-6.19, 1.0, 33.32], [-4.42, 1.64, 33.32], [-6.16, 4.19, 33.32], [-3.5, 0.99, 31.76], [-7.08, 3.54, 31.73], [-3.54, 4.12, 31.74], [-7.04, 1.58, 31.74], [-4.41, 3.53, 30.16], [-6.2, 0.99, 30.16], [-4.44, 1.64, 30.21], [-6.17, 4.18, 30.15], [-3.48, 0.97, 28.69], [-7.12, 3.55, 28.54], [-3.59, 4.1, 28.54], [-7.0, 1.59, 28.54], [-4.57, 3.41, 27.01], [-5.96, 0.97, 27.08], [-4.23, 1.56, 27.08], [-6.31, 4.22, 26.94]], "relaxed_positions_A": [[-7.18, 5.08, 7.13], [-5.39, 1.23, 6.87], [-5.39, 3.86, 6.87], [-5.39, 2.54, 8.52], [-7.18, 3.8, 8.7], [-7.18, 1.27, 8.7], [-7.19, 0.0, 10.57], [-5.39, 1.27, 10.5], [-5.39, 3.82, 10.5], [-5.39, 2.54, 12.28], [-7.19, 3.81, 12.28], [-7.19, 1.27, 12.28], [-7.19, 0.0, 14.08], [-5.39, 1.27, 14.08], [-5.39, 3.81, 14.08], [-5.39, 2.54, 15.88], [-7.19, 3.81, 15.88], [-7.19, 1.27, 15.88], [-7.19, 0.0, 17.67], [-5.39, 1.27, 17.67], [-5.39, 3.81, 17.67], [-5.39, 2.54, 19.47], [-7.19, 3.81, 19.47], [-7.19, 1.27, 19.47], [-7.19, 5.06, 21.18], [-5.24, 1.13, 21.29], [-5.76, 3.56, 21.34], [-5.42, 2.34, 23.06], [-7.17, 3.47, 23.55], [-7.08, 0.98, 22.96], [-7.39, 4.92, 24.92], [-5.91, 1.27, 25.19], [-4.15, 3.84, 25.36], [-3.59, 5.08, 7.13], [-1.8, 1.23, 6.87], [-1.8, 3.86, 6.87], [-1.79, 2.54, 8.52], [-3.59, 3.8, 8.7], [-3.59, 1.27, 8.7], [-3.59, 0.0, 10.57], [-1.8, 1.27, 10.5], [-1.8, 3.82, 10.5], [-1.8, 2.54, 12.28], [-3.59, 3.81, 12.28], [-3.59, 1.27, 12.28], [-3.59, 0.0, 14.08], [-1.8, 1.27, 14.08], [-1.8, 3.81, 14.08], [-1.8, 2.54, 15.88], [-3.59, 3.81, 15.88], [-3.59, 1.27, 15.88], [-3.59, 0.0, 17.67], [-1.8, 1.27, 17.67], [-1.8, 3.81, 17.67], [-1.8, 2.54, 19.47], [-3.59, 3.81, 19.47], [-3.59, 1.27, 19.47], [-3.49, 5.07, 21.29], [-1.87, 1.24, 21.26], [-1.63, 3.78, 21.33], [-1.83, 2.75, 23.17], [-3.73, 3.57, 22.64], [-3.58, 1.25, 23.4], [-3.4, 0.55, 25.27], [-1.53, 1.5, 25.55], [-1.85, 4.36, 24.3], [-10.78, 5.08, 7.13], [-8.98, 1.23, 6.87], [-8.98, 3.86, 6.87], [-8.98, 2.54, 8.52], [-10.78, 3.8, 8.7], [-10.78, 1.27, 8.7], [-0.0, 0.0, 10.57], [-8.98, 1.27, 10.5], [-8.98, 3.82, 10.5], [-8.98, 2.54, 12.28], [0.0, 3.81, 12.28], [0.0, 1.27, 12.28], [0.0, 0.0, 14.08], [-8.98, 1.27, 14.08], [-8.98, 3.81, 14.08], [-8.98, 2.54, 15.88], [0.0, 3.81, 15.88], [0.0, 1.27, 15.88], [0.0, 0.0, 17.67], [-8.98, 1.27, 17.67], [-8.98, 3.81, 17.67], [-8.98, 2.54, 19.47], [0.0, 3.81, 19.47], [0.0, 1.27, 19.47], [-10.76, 0.02, 21.34], [-9.02, 1.3, 21.3], [-8.9, 3.83, 21.27], [-9.0, 2.4, 23.07], [-10.5, 3.84, 23.17], [-0.18, 1.33, 23.08], [0.0, 0.04, 24.9], [-8.94, 1.12, 24.58], [-9.14, 3.91, 25.52], [-8.75, 0.89, 44.15], [-1.88, 3.43, 44.15], [-8.96, 4.16, 44.33], [-1.67, 1.62, 44.33], [-9.83, 3.55, 42.81], [-0.8, 1.01, 42.81], [-9.83, 1.67, 42.78], [-0.8, 4.21, 42.78], [-8.91, 1.01, 41.18], [-1.72, 3.55, 41.18], [-8.96, 4.13, 41.21], [-1.67, 1.59, 41.2], [-9.81, 3.55, 39.62], [-0.82, 1.01, 39.62], [-9.84, 1.66, 39.62], [-0.79, 4.21, 39.63], [-8.91, 1.01, 38.05], [-1.71, 3.56, 38.05], [-8.95, 4.13, 38.05], [-1.68, 1.6, 38.05], [-9.8, 3.55, 36.47], [-0.82, 1.02, 36.47], [-9.83, 1.66, 36.47], [-0.78, 4.21, 36.47], [-8.91, 1.01, 34.9], [-1.71, 3.56, 34.9], [-8.95, 4.13, 34.9], [-1.68, 1.6, 34.9], [-9.8, 3.55, 33.32], [-0.82, 1.02, 33.32], [-9.83, 1.66, 33.32], [-0.78, 4.21, 33.32], [-8.9, 1.0, 31.75], [-1.71, 3.56, 31.73], [-8.94, 4.13, 31.75], [-1.68, 1.6, 31.76], [-9.81, 3.55, 30.18], [-0.78, 1.03, 30.22], [-9.8, 1.66, 30.18], [-0.8, 4.22, 30.14], [-8.91, 0.99, 28.54], [-1.71, 3.6, 28.51], [-8.95, 4.12, 28.62], [-1.71, 1.66, 28.72], [-9.84, 3.44, 27.11], [-0.82, 1.11, 27.24], [-9.9, 1.64, 27.09], [-0.73, 4.33, 26.97], [-3.36, 0.89, 44.15], [-7.27, 3.43, 44.15], [-3.57, 4.16, 44.33], [-7.06, 1.62, 44.33], [-4.44, 3.55, 42.81], [-6.19, 1.01, 42.81], [-4.44, 1.67, 42.78], [-6.18, 4.21, 42.78], [-3.52, 1.01, 41.18], [-7.11, 3.55, 41.18], [-3.57, 4.13, 41.21], [-7.06, 1.59, 41.2], [-4.42, 3.55, 39.62], [-6.21, 1.01, 39.62], [-4.45, 1.66, 39.62], [-6.18, 4.21, 39.63], [-3.53, 1.01, 38.05], [-7.1, 3.56, 38.05], [-3.56, 4.13, 38.05], [-7.07, 1.6, 38.05], [-4.42, 3.55, 36.47], [-6.21, 1.02, 36.47], [-4.44, 1.66, 36.47], [-6.17, 4.21, 36.47], [-3.53, 1.01, 34.9], [-7.1, 3.56, 34.9], [-3.56, 4.13, 34.9], [-7.07, 1.6, 34.9], [-4.42, 3.55, 33.32], [-6.21, 1.02, 33.32], [-4.44, 1.66, 33.32], [-6.17, 4.21, 33.32], [-3.52, 1.01, 31.76], [-7.09, 3.55, 31.73], [-3.56, 4.13, 31.73], [-7.06, 1.6, 31.73], [-4.42, 3.55, 30.15], [-6.22, 1.01, 30.15], [-4.46, 1.66, 30.2], [-6.18, 4.2, 30.13], [-3.49, 0.99, 28.69], [-7.13, 3.56, 28.53], [-3.6, 4.11, 28.52], [-7.01, 1.6, 28.51], [-4.58, 3.42, 27.01], [-5.96, 0.98, 27.07], [-4.23, 1.58, 27.07], [-6.34, 4.24, 26.9]], "largest_force_eV_per_A": 0.037}, "notes_on_the_results": {"warnings": ["The joined cell has rearranged, moving an atom of O in ZrO₂ by 1.3 Å, and another search could end elsewhere.", "The crystals have begun to react or mix, and the values include that. These atoms have lost at least half of their shortest bonds to their own crystal, and are bonded to the other: 1 O of ZrO₂ (from Zr to Al)."]}, "run_times": ["structure search with the learned potential PET-MAD and D3 (195 atoms): 1,451 s on 16 vCPUs (AMD EPYC).", "r²SCAN+rVV10 potentials and edges of a bulk crystal in our DFT code, 2 runs (3 to 8 atoms): 3 to 5 s each on 16 vCPUs (AMD EPYC).", "HSE06 band edges of a bulk crystal in our DFT code, 2 runs (3 to 8 atoms): 7 s each on 16 vCPUs (AMD EPYC, Intel Xeon).", "r²SCAN+rVV10 relaxation of a slab in our DFT code, 5 runs (96 to 195 atoms): 66 to 824 s each on 16 vCPUs (AMD EPYC, Intel Xeon).", "r²SCAN+rVV10 single point of a slab in our DFT code, 5 runs (96 to 195 atoms): 29 to 175 s each on 16 vCPUs (AMD EPYC)."]}